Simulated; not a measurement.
{"reaction": "CrO2Cl2 + Si2Cl6 → CrO2(SiCl3)Cl + SiCl4", "what": "Silylation in the gas: Cl on Cr changes places with SiCl3 on the Si of Si2Cl6.", "about": "One reaction of two uncharged molecules in the gas. The first is a precursor for atomic layer or chemical vapour deposition, a fragment of one or the product of its earlier exchanges, and the other a co-reactant, etchant, by-product or radical that it may meet. Such reactions run where doses overlap, and are only analogues of those on a surface. The reaction was listed by rule, so the same pair may react faster in another way, and its molecules may never have been made. Each is taken as a monomer, though some, such as BH3 and many of Al's, dimerise. Formulas show which atoms are joined, and no multiple bonds.", "method": {"program": "PySCF 2.15.1, in Gaussian basis sets with density fitting. Elements beyond Kr have scalar-relativistic core potentials, and lighter ones no relativity.", "search": "The learned potential OrbMol-v2 searched each molecule's shapes, conformers and spins. It sought the path from random guesses with the bonds half made, and by drawing the free molecules together, and followed each saddle down on both sides. Isomers of one complex are taken to interconvert freely.", "structures": "The lowest few forms of each molecule and the lowest path's saddles were relaxed in ωB97X-D3(BJ), in def2-TZVP with def2-SVP on C and H. So were that path's intermediates, and the reactants' complex and the deepest one where the potential binds them by over 34 kJ/mol, in one whole spin. That functional also gave the harmonic vibrations (by finite differences), the dipoles, the Mayer bond orders and the Hirshfeld charges, whose free atoms are spherical, spin-restricted Hartree–Fock ones.", "energies": "Single points on those structures in def2-TZVPD, with no counterpoise correction. ωB97M-V is the main method, and each molecule has the spin that is lowest in it. Open shells are unrestricted, and so is a singlet saddle, pair's complex or molecule with a partly filled d shell, where ωB97X-D3(BJ) finds that lower. Those states were tested for stability only in that functional, from which the others start. The d⁰ molecules of Cr, Ru and Os were tested too, unless a doubt says otherwise, but are taken as open shells only where all four functionals prefer that by 8 kJ/mol or more, since exact exchange favours it. Other singlet molecules are restricted and untested. r²SCAN has no exact exchange, and usually puts barriers too low. Spin–orbit coupling is left out, but for the levels of free O, OH and halogen atoms, which are from separate first-order PBE0 runs in our DFT code.", "CCSD(T)": "On restricted Hartree–Fock orbitals with a frozen core, in def2-TZVPP, plus MP2's change on going to def2-QZVPP. It isn't extrapolated to a complete basis. Transition metals' outer s and p shells, and the d shells of Ga to Br and In to I, are correlated in these valence bases with no counterpoise correction, which overbinds their saddles and complexes (by up to 26 kJ/mol, or 39%, in a few tests in MP2).", "thermal_terms": "Ideal gases at 1 bar, of rigid rotors with unscaled harmonic vibrations, each in one conformer. The entropy of modes under about 100 cm⁻¹ is damped by Grimme's formula. All the methods share these terms.", "rates": "Transition-state theory from the free reactants over each saddle, with Eckart's tunnelling. That is in series with their meeting, as hard spheres 5 Å across, and with the products' parting, by detailed balance with such a meeting (or for a single product, with its falling apart at kT/h). They're forward rates, in the limit of high pressure, with any complex in a steady state. An error of 10 kJ/mol changes one eightfold at 300 °C. The shared entropies' error can be tenfold too, and isn't in the spread."}, "known_errors": ["Against measurements on small molecules, ωB97M-V missed three of our five marks. Its reaction enthalpies are off by 7 kJ/mol on average (8%) in 27 cases with no transition metal, which passed, and by 20 (24%) in 14 with one, which missed. Its 16 rates of abstraction are off threefold on average, which passed. Its 12 other rates are off twentyfold, and their changes between like cases by 106%, which missed. The worst are its only two of transition metals: Ti(NMe2)4 with NH3 is ten million times too slow, for no known reason, and Fe(CO)4 with H2, which changes spin, 20,000 times too fast. Its 20 activation energies are off by 7 kJ/mol (42%), which missed. In that order CCSD(T), which lacks that Ti case, is off by 6%, 16%, elevenfold, eightfold and 21%. Four more cases have no calculated rate. Nearly all the rates are of silanes and germanes, and none is of Mo, W, Ru, Rh or Ir, nor of an exchange between centres, a silylation, an addition to an oxo or a transfer of O.", "In 47 random cases with a rate, most of them small, a separate search from other random starts gave one over ten times higher in 1 (2%), by 300,000 times, and over ten times lower in 2.", "DFT refines only the potential's lowest saddle for a stage, unless that fails. "], "molecules": {"CrO2Cl2": {"spin": "singlet", "reacting_bonds": ["Cr–Cl 2.11 Å, order 1.05"], "charges_e": ["Cr +0.70"], "dipole_D": 0.34, "symmetry_number": 2}, "Si2Cl6": {"spin": "singlet", "reacting_bonds": ["Si–Si 2.31 Å, order 0.90"], "charges_e": ["Si +0.24"], "dipole_D": 0.0, "symmetry_number": 6}, "CrO2(SiCl3)Cl": {"spin": "singlet", "reacting_bonds": ["Cr–Si 2.37 Å, order 0.80"], "charges_e": ["Cr +0.58"], "dipole_D": 0.92, "symmetry_number": 1}, "SiCl4": {"spin": "singlet", "reacting_bonds": ["Si–Cl 2.02 Å, order 1.25"], "charges_e": ["Si +0.34"], "dipole_D": 0.01, "symmetry_number": 12}}, "reaction_enthalpy_at_298_K_kJ_mol": {"ωB97M-V": -63.8, "PW6B95-D3(BJ)": -42.6, "PBE0-D3(BJ)": -34.1, "r²SCAN-D4": -15.4, "CCSD(T)": -53.0, "range": "48.4 kJ/mol, 116% of their mean size", "signs": "agree"}, "of_which_zero_point_kJ_mol": -1.1, "reaction_entropy_at_298_K_J_mol_K": 6.0, "ωB97M-V_reaction_free_energy_at_1_bar_kJ_mol": {"100 °C": -66.0, "200 °C": -66.7, "300 °C": -67.4, "400 °C": -68.0}, "paths": [{"whole_spin": "singlet", "tries": 240, "path": "The lowest found. A lower one may exist.", "stages": [{"saddle_between": "the reactants' complex and the products' complex, by descents in DFT", "imaginary_mode_cm-1": "129i", "enthalpy_over_the_free_reactants_at_298_K_kJ_mol": {"ωB97M-V": 216.1, "PW6B95-D3(BJ)": 192.5, "PBE0-D3(BJ)": 208.2, "r²SCAN-D4": 213.0, "range": "23.6 kJ/mol, 11% of their mean size", "signs": "agree"}, "of_which_zero_point_kJ_mol": 1.6, "entropy_at_298_K_J_mol_K": -190.4, "parting": ["Cr–Cl 2.29 Å, order 0.72", "Si–Si 2.73 Å, order 0.40"], "forming": ["Cr–Si 2.85 Å, order 0.39", "Si–Cl 2.44 Å, order 0.50"], "other_bonds_between_the_two": ["Cr–Si 2.73 Å, order 0.36"], "charge_on_the_first_reactants_atoms_e": -0.11, "structure_Å": "Cr 0.00 0.00 0.00; Cl -0.29 0.77 1.98; Cl 2.25 0.34 0.29; O -0.99 0.80 -0.86; O -0.45 -1.46 0.07; Cl -1.01 -1.79 -2.87; Si 0.88 -1.36 -2.33; Cl 1.96 -1.34 -4.06; Cl 1.79 -2.82 -1.25; Si 1.55 1.24 -1.87; Cl 0.38 1.50 -3.54; Cl 1.21 3.01 -0.92; Cl 3.46 1.15 -2.53"}]}], "rates": {"°C": [100, 200, 300, 400], "log10_rate_constant_cm3_per_molecule_and_s": {"ωB97M-V": [-46.6, -40.1, -35.7, -32.7], "PW6B95-D3(BJ)": [-43.3, -37.4, -33.6, -30.8], "PBE0-D3(BJ)": [-45.5, -39.2, -35.0, -32.1], "r²SCAN-D4": [-46.2, -39.7, -35.5, -32.4], "range": [3.3, 2.7, 2.1, 1.9]}, "ωB97M-V_log10_chance_per_collision": [-37.0, -30.5, -26.2, -23.1], "ωB97M-V_limited_at_300_°C_by": "a saddle", "ωB97M-V_tunnelling_factor_at_the_highest_saddle": [1.0, 1.0, 1.0, 1.0]}, "doubts": ["Some of these results are doubtful; see the notes after them."], "notes_on_the_results": {"doubts": ["In ωB97X-D3(BJ) CrO2(SiCl3)Cl has a singlet form at least 206 kJ/mol lower, in which a new Si–O bond has formed, so it may not last."]}, "run_times": ["search over shapes, conformers and spins, with the learned potential OrbMol-v2, 4 runs (5 to 8 atoms): 10 to 24 s each on 4 vCPUs (AMD EPYC, Intel Xeon).", "ωB97X-D3(BJ) relaxations and vibrations, and single points in four functionals, in PySCF, 6 runs (5 to 8 atoms): 105 to 14,017 s each on 8 vCPUs (AMD EPYC, Intel Xeon).", "search for a reaction's path, with the learned potential OrbMol-v2, 2 runs (13 atoms): 302 to 628 s each on 16 vCPUs (AMD EPYC, Intel Xeon).", "ωB97X-D3(BJ) saddle search and vibrations, and single points in four functionals, in PySCF (13 atoms): 11,520 s on 32 vCPUs (Intel Xeon).", "CCSD(T) in a triple-zeta basis, and MP2 in that and a quadruple-zeta one, in PySCF, 2 runs (5 atoms): 164 to 278 s each on 8 vCPUs (AMD EPYC).", "CCSD(T) in a triple-zeta basis, and MP2 in that and a quadruple-zeta one, in PySCF, 2 runs (8 atoms): 1,452 to 1,986 s each on 16 vCPUs (AMD EPYC)."]}